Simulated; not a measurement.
{"formula": "Cs3(NH3)4H3", "space_group": "I-43d", "property": "effective masses", "method": {"name": "r²SCAN without spin–orbit coupling or phonons, as the bare bands' conductivity masses, averaged over each edge's carriers at 300 K", "program": "The DFT code and BoltzTraP2 26.3.1", "known_error": "We have no test on bands as narrow as its holes', whose masses depend strongly on the functional, and whose real carriers often hop as small polarons, while in our tests the electrons' masses of 12 semiconductors were 8% off HSE06's."}, "notes": ["The distance to the next band is the least at one k-point, among the states within 0.1 eV of the edge.", "A density-of-states mass gives the effective density of states at 300 K, and can lie under the conductivity mass where a band isn't parabolic.", "The remaining notes are on the crystal's structure and ground state.", "The gap in r²SCAN is typically 20 to 30% too narrow, by our tests."], "structure": {"cell": {"a": 10.396}, "sites": [["Cs", "12a", 0.375, 0, 0.25], ["N", "16c", 0.0977, 0.0977, 0.0977], ["H", "12b", 0.875, 0, 0.25], ["H", "48e", 0.0205, 0.0601, 0.147]], "relaxed_in": "r²SCAN", "starting_structure": "a guess, made by putting other elements into another crystal's structure, and relaxing or resizing it with learned potentials"}, "values": {"electron_mass_mₑ": 2.8, "electron_density_of_states_mass_mₑ": 2.5, "effective_density_of_conduction_states_at_300_K_per_cm3": 9.8e+19, "conduction_bottom_at": "Γ", "distance_to_the_next_conduction_band_eV": 0.04, "hole_mass_mₑ": 17, "hole_density_of_states_mass_mₑ": 20, "effective_density_of_valence_states_at_300_K_per_cm3": 2.2e+21, "valence_top_at": "Γ", "distance_to_the_next_valence_band_eV": 0.0}, "ground_state": {"method": "r²SCAN", "program": "dft", "energy_above_hull_meV_per_atom": 0, "magnetic_order": "none"}, "notes_on_the_results": {"notes": ["Three bands meet at the valence top, to within 5 meV."]}, "run_times": {"this_property": ["r²SCAN single point with band energies, 6 runs (44 atoms, 3×3×3 k-mesh): from 5 s (bands at 10 k-points) to 82 s (bands at 320 k-points) on 16 vCPUs, summing to 3.7 min.", "r²SCAN single point with band energies (44 atoms, 3×3×3 k-mesh, bands at 1 k-point): 13 s on 4 vCPUs (AMD EPYC).", "BoltzTraP2, band interpolation and Boltzmann transport (44 atoms, 12 bands, 218 irreducible k-points): 7 s on 4 vCPUs (AMD EPYC).", "Together these used 61 vCPU-minutes."]}}